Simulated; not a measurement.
{"formula": "Ba5VN5", "space_group": "C2/m", "property": "band gap", "method": {"name": "HSE06, without phonons or spin–orbit coupling", "program": "dft"}, "notes": ["Coordinates of k are in the reciprocal axes of the conventional cell."], "caution": "Some of these results are doubtful; see the notes after them.", "structure": {"cell": {"a": 10.561, "b": 11.84, "c": 9.427, "beta": 111.7}, "sites": [["Ba", "4i", 0.0822, 0, 0.1937], ["Ba", "4i", 0.3372, 0, 0.0014], ["Ba", "4i", 0.3948, 0, 0.6244], ["Ba", "8j", 0.1711, 0.2641, 0.7611], ["V", "4g", 0, 0.2415, 0], ["N", "4i", 0.3529, 0, 0.3144], ["N", "8j", 0.0646, 0.3292, 0.1691], ["N", "8j", 0.1336, 0.1484, 0.9916]], "relaxed_in": "r²SCAN+rVV10", "starting_structure": "a guess, made by putting other elements into another crystal's structure, and relaxing or resizing it with learned potentials"}, "values": {"band_gap_eV": 0.37, "gap_type": "indirect", "valence_top_at": "zone-boundary point k = (0, 1, 0)", "conduction_bottom_at": "Γ", "least_direct_gap_eV": 0.46, "least_direct_gap_at": "Γ"}, "ground_state": {"method": "r²SCAN+rVV10", "program": "dft", "energy_above_hull_meV_per_atom": 22, "band_gap_eV": 0.0, "magnetic_order": "ferrimagnetic", "kind_of_order_is_decided_in_this_method": false}, "notes_on_the_results": {"notes": ["HSE06 loses the moments that r²SCAN+rVV10 has, so its result is for a state without any.", "The remaining notes are on the crystal's structure and ground state.", "The magnetic order is undecided, since the lowest states are too close to rank with confidence. DFT often gives a metal weak moments that the real one lacks, so this one's may not be real.", "The ground state's bands, in r²SCAN+rVV10, touch or overlap only slightly, and that functional can close a real gap."], "on_the_method": {"known_error": "In our tests on 27 semiconductors to which it gave under 1 eV, HSE06 missed the measured gap by 0.2 eV on average."}}, "run_times": {"this_property": ["HSE06 single point with band energies, 2 runs (22 atoms, 45 k-points, spin-polarised): 97 s (bands at 5 k-points) and 1.9 min (bands at 7 k-points) on 32 vCPUs (AMD EPYC).", "PBEsol+U single point (22 atoms, 9 k-points, spin-polarised): 30 s on 4 vCPUs (AMD EPYC).", "HSE06 single point (22 atoms, 45 k-points, spin-polarised): 17 min on 32 vCPUs (AMD EPYC).", "Together these used 11 vCPU-hours."]}}